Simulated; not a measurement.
{"material": "R-3m RbTbSe₂(10-14) on R-3c Al₂O₃(0001)", "family": "junctions of semiconductors and insulators", "design": {"substrate": "Al2O3", "film": "RbTbSe2", "fit": 1}, "method": "One abrupt interface between two stoichiometric slabs in vacuum, at 0 K, with the film strained to the substrate. Indices are on the axes of each space group's standard setting. Each crystal was relaxed beforehand in r²SCAN+rVV10 in VASP. The learned potential PET-MAD ranked its faces and endings, and with D3 chose the arrangement, and but for magnetic metals and some other magnets set the film's thinning and inner displacements and each slab's far face, which DFT holds as they are. r²SCAN+rVV10 in our DFT code (PAW, 480 eV, dipole correction) relaxed up to 6 Å on each side of the interface, and the same atoms of each slab alone, for up to three pairs of endings. The values are those of the pair with the highest work of separation less the cost of its two cuts, which is the potential's less what the bare slabs gain in DFT. Band edges are those of the unstrained bulk crystals in HSE06, plus any spin–orbit shift from r²SCAN in VASP, lined up by the atoms' potentials in each slab's middle, and followed to the interface along any field there.", "check_against_measurements": {"summary": "The valence offsets were compared with published measurements on 103 pairs, whatever face was measured, and the conduction offsets on 40, many of them derived from measured gaps. They were 0.91 and 0.93 eV off (root mean square). Half of the valence offsets were within 0.38 eV, but 19 missed by over 1 eV, and the worst by 3.9 eV. Sorted afterwards, those with a face that is said to be made neutral by a partly filled plane, or with a warning of a field, did no better than predicting no change, and those with a gap of over 6 eV were about 1.2 eV off. The work and the dipole are unchecked. About a fifth of the library was added after this comparison: most of its magnets, ordered alloys and semimetals, every crystal of over 24 atoms, and those with Pr, Nd or a noble gas.", "properties": {"valence offset": {"bar": "missed, with a mean error in a change of 0.92 eV, against a bar of 0.35 and 1.76 for predicting no change", "least_change_taken_as_resolved": "0.95 eV"}, "conduction offset": {"bar": "missed, with a mean error in a change of 0.70 eV, against a bar of 0.35 and 1.42 for predicting no change", "least_change_taken_as_resolved": "0.95 eV"}}}, "known_limit": "Where our DFT code holds a lanthanide's 4f shell in the core, it uses pslibrary's PAW files with an added f projector. That projector was set by agreement with VASP, so a repeat in VASP isn't wholly independent. Our DFT code often warns that a k-mesh, which is shifted off Γ, lacks the crystal's symmetry. For 107 bulk crystals with that warning, the HSE06 gaps were within 0.1 eV of VASP's. Its effect on the slabs is untested.", "warnings": ["The 4f electrons of Tb are held in the core, as for a trivalent atom, by pslibrary's PAW files with an added f projector that was set by agreement with VASP.", "Nothing tests how far the two crystals would react in time, or whether this interface could be grown. Other faces, endings or oxygen contents can give very different values."], "caution": "Some of these results are doubtful; see the notes after them.", "substrate": {"formula": "Al2O3", "space_group": "R-3c", "lattice_lengths_A": [4.749, 4.749, 12.952], "face": "(0001)", "cells_in_the_ending": 1, "outer_planes_before_relaxing": "Al, O₃ at 0.8 Å, Al at 1.7 Å, Al at 2.2 Å", "on_the_relaxed_bare_face": "each element's outermost atom lies at a depth of 0.0 Å for Al and 0.2 Å for O", "hse06_gap_eV": 8.2, "r2scan_rvv10_gap_without_spin_orbit_coupling_eV": 7.18, "spin_orbit_coupling_included": false, "bare_ionisation_energy_eV": 7.6, "bare_electron_affinity_eV": -0.6}, "film": {"formula": "RbTbSe2", "space_group": "R-3m", "lattice_lengths_A": [4.215, 4.215, 23.7], "face": "(10-14)", "cells_in_the_ending": 1, "outer_planes_before_relaxing": "RbTbSe, Se at 0.4 Å", "on_the_relaxed_bare_face": "each element's outermost atom lies at a depth of 0.0 Å for Rb, 0.0 Å for Se and 0.5 Å for Tb", "note": "The lattice lengths are the unstrained crystal's, and the bare levels the strained film's.", "hse06_gap_eV": 2.54, "r2scan_rvv10_gap_without_spin_orbit_coupling_eV": 2.22, "spin_orbit_coupling_included": true, "bare_ionisation_energy_eV": 4.85, "bare_electron_affinity_eV": 2.31}, "fit": "2 cells of RbTbSe₂(10-14) on 4 of Al₂O₃(0001), with [1-210] along [10-10], in 78.1 Å² and 208 atoms; the film is strained by +2.4% and −2.4% in the plane and +0.1% along its normal", "values": {"valence_offset_eV": 2.53, "conduction_offset_eV": -3.13, "work_of_separation_J_per_m2": 1.16, "shortest_distance_across_A": 2.4, "interface_dipole_eV": -0.22, "alignment": "straddling (type I), with the lower conduction edge in RbTbSe₂ and the higher valence edge in RbTbSe₂"}, "standard_errors": {}, "definitions": {"valence_offset_eV": "The film's valence edge less the substrate's.", "conduction_offset_eV": "The film's conduction edge less the substrate's.", "work_of_separation_J_per_m2": "The energy to part the interface into two relaxed slabs, with the film still strained.", "shortest_distance_across_A": "The shortest distance between an atom of the substrate and one of the film.", "interface_dipole_eV": "How far joining raises the film's levels against the substrate's, from where a common vacuum level puts them."}, "search": ["the learned potential PET-MAD, with D3's dispersion, relaxed 32 placings, and has a work of separation of 1.15 J/m² for this one", "Al₂O₃ ends, before relaxing and in one cell of its face, in Al, O₃ at 0.8 Å, Al at 1.7 Å, Al at 2.2 Å", "RbTbSe₂ ends, before relaxing and in one cell of its face, in RbTbSe, Se at 0.4 Å", "the potential has no spin, and was given Y in place of Tb"], "other_endings": [], "bonding": "shortest distance across 2.40 Å (Se–Al, the film's atom first); contacts within 1.17 times their covalent radii and 0.7 Å of both atoms' shortest: Se–Al 3.8 per nm² at 2.40–2.51 Å, Tb–O 3.8 per nm² at 2.47–3.04 Å, Rb–O 6.4 per nm² at 2.69–3.24 Å, Tb–Al 2.6 per nm² at 3.11–3.15 Å", "structure": {"cell_A": [[0.0, 8.226, 0.0], [-9.498, 0.0, 0.0], [0.0, 0.0, 48.0]], "symbols": "Al O O O Al Al O O O Al Al O O O Al Al O O O Al Al O O O Al Al O O O Al Al O O O Al Al O O O Al Al O O O Al Al O O O Al Al O O O Al Al O O O Al Al O O O Al Al O O O Al Al O O O Al Al O O O Al Al O O O Al Al O O O Al Al O O O Al Al O O O Al Al O O O Al Al O O O Al Al O O O Al Al O O O Al Al O O O Al Al O O O Al Al O O O Al Al O O O Al Al O O O Al Al O O O Al Al O O O Al Al O O O Al Se Rb Tb Se Se Rb Tb Se Se Rb Tb Se Se Rb Tb Se Se Rb Tb Se Se Rb Tb Se Se Rb Tb Se Se Rb Tb Se Se Rb Tb Se Se Rb Tb Se Se Rb Tb Se Se Rb Tb Se", "substrate_atoms": 160, "positions_from_the_learned_potential_A": [[-4.75, 2.74, 7.08], [-3.95, 1.27, 7.27], [-3.87, 4.17, 7.27], [-1.68, 2.78, 7.27], [-2.37, 1.37, 8.15], [-7.12, 4.11, 8.42], [-3.11, 0.09, 9.42], [-0.9, 1.37, 9.42], [-3.11, 2.65, 9.42], [-4.75, 2.74, 10.29], [-2.37, 1.37, 10.75], [-4.02, 4.0, 11.6], [-6.2, 2.74, 11.6], [-4.02, 1.48, 11.6], [-2.37, 4.11, 12.43], [-4.75, 2.74, 12.92], [-3.1, 2.85, 13.75], [-5.67, 4.11, 13.75], [-0.73, 1.26, 13.75], [-2.37, 1.37, 14.59], [-4.75, 0.0, 15.08], [-1.65, 2.63, 15.91], [-3.83, 1.37, 15.91], [-1.65, 0.11, 15.91], [-4.75, 2.74, 16.75], [-2.37, 1.37, 17.23], [-5.48, 1.48, 18.07], [-3.29, 2.74, 18.07], [-5.48, 4.0, 18.07], [-2.39, 4.09, 18.92], [-4.77, 2.74, 19.4], [-4.01, 1.28, 20.22], [-3.84, 4.1, 20.21], [-1.66, 2.85, 20.26], [-2.4, 1.4, 21.29], [-4.76, 0.04, 21.48], [-3.18, 0.07, 22.33], [-0.88, 1.33, 22.4], [-3.16, 2.7, 22.48], [-4.85, 2.75, 22.95], [-7.12, 6.86, 7.08], [-6.32, 5.38, 7.27], [-6.25, 0.06, 7.27], [-4.05, 6.89, 7.27], [-4.75, 5.48, 8.15], [-9.5, 8.23, 8.42], [-5.49, 4.2, 9.42], [-3.27, 5.48, 9.42], [-5.49, 6.76, 9.42], [-7.12, 6.85, 10.29], [-4.75, 5.48, 10.75], [-6.4, 8.11, 11.6], [-8.58, 6.85, 11.6], [-6.4, 5.6, 11.6], [-4.75, 8.23, 12.43], [-7.12, 6.85, 12.92], [-5.48, 6.97, 13.75], [-8.04, 8.23, 13.75], [-3.1, 5.37, 13.75], [-4.75, 5.48, 14.59], [-7.12, 4.11, 15.08], [-4.02, 6.74, 15.91], [-6.2, 5.48, 15.91], [-4.02, 4.22, 15.91], [-7.12, 6.85, 16.75], [-4.75, 5.48, 17.23], [-7.85, 5.6, 18.07], [-5.67, 6.85, 18.07], [-7.85, 8.11, 18.07], [-4.76, 0.02, 18.91], [-7.11, 6.85, 19.4], [-6.41, 5.36, 20.22], [-6.22, 0.03, 20.21], [-3.91, 6.93, 20.25], [-4.77, 5.43, 21.21], [-7.14, 4.09, 21.53], [-5.56, 4.19, 22.33], [-3.26, 5.44, 22.34], [-5.47, 6.8, 22.15], [-6.98, 6.81, 22.88], [-9.5, 2.74, 7.08], [-8.69, 1.27, 7.27], [-8.62, 4.17, 7.27], [-6.43, 2.78, 7.27], [-7.12, 1.37, 8.15], [-2.37, 4.11, 8.42], [-7.86, 0.09, 9.42], [-5.65, 1.37, 9.42], [-7.86, 2.65, 9.42], [-9.5, 2.74, 10.29], [-7.12, 1.37, 10.75], [-8.77, 4.0, 11.6], [-1.45, 2.74, 11.6], [-8.77, 1.48, 11.6], [-7.12, 4.11, 12.43], [-9.5, 2.74, 12.92], [-7.85, 2.85, 13.75], [-0.92, 4.11, 13.75], [-5.48, 1.26, 13.75], [-7.12, 1.37, 14.59], [-9.5, 0.0, 15.08], [-6.4, 2.63, 15.91], [-8.58, 1.37, 15.91], [-6.4, 0.11, 15.91], [-0.0, 2.74, 16.75], [-7.12, 1.37, 17.23], [-0.73, 1.48, 18.07], [-8.04, 2.74, 18.07], [-0.73, 4.0, 18.07], [-7.12, 4.12, 18.92], [-0.0, 2.75, 19.42], [-8.76, 1.25, 20.29], [-8.62, 4.13, 20.3], [-6.43, 2.83, 20.24], [-7.11, 1.39, 21.24], [-9.46, 8.22, 21.61], [-7.91, 0.07, 22.62], [-5.64, 1.31, 22.38], [-7.87, 2.67, 22.45], [-0.05, 2.77, 22.9], [-2.37, 6.86, 7.08], [-1.57, 5.38, 7.27], [-1.5, 0.06, 7.27], [-8.8, 6.89, 7.27], [-9.5, 5.48, 8.15], [-4.75, 8.23, 8.42], [-0.74, 4.2, 9.42], [-8.02, 5.48, 9.42], [-0.74, 6.76, 9.42], [-2.37, 6.85, 10.29], [-0.0, 5.48, 10.75], [-1.65, 8.11, 11.6], [-3.83, 6.85, 11.6], [-1.65, 5.6, 11.6], [-0.0, 8.23, 12.43], [-2.37, 6.85, 12.92], [-0.73, 6.97, 13.75], [-3.29, 8.23, 13.75], [-7.85, 5.37, 13.75], [-0.0, 5.48, 14.59], [-2.37, 4.11, 15.08], [-8.77, 6.74, 15.91], [-1.45, 5.48, 15.91], [-8.77, 4.22, 15.91], [-2.37, 6.85, 16.75], [-9.5, 5.48, 17.23], [-3.1, 5.6, 18.07], [-0.92, 6.85, 18.07], [-3.1, 8.11, 18.07], [-9.47, 0.0, 18.96], [-2.36, 6.86, 19.26], [-1.66, 5.48, 20.3], [-1.52, 8.18, 20.29], [-8.72, 6.96, 20.31], [-9.48, 5.48, 21.33], [-2.43, 4.07, 21.54], [-0.84, 4.2, 22.39], [-7.95, 5.38, 22.6], [-0.74, 6.81, 22.36], [-2.39, 6.84, 21.8], [-0.37, 4.89, 40.9], [-3.2, 6.95, 40.92], [-8.01, 6.95, 40.44], [-5.98, 0.78, 40.49], [-7.92, 6.95, 37.68], [-1.2, 0.78, 37.61], [-5.88, 0.77, 37.6], [-3.91, 6.95, 37.4], [-5.95, 4.89, 34.69], [-8.7, 6.95, 34.49], [-3.95, 6.95, 34.48], [-1.94, 0.79, 34.28], [-3.99, 6.94, 31.58], [-6.74, 0.78, 31.37], [-1.99, 0.78, 31.37], [-9.48, 6.96, 31.17], [-2.03, 4.9, 28.46], [-4.79, 6.97, 28.25], [-0.02, 6.99, 28.26], [-7.55, 0.84, 27.99], [-0.01, 6.97, 25.47], [-2.68, 4.98, 24.93], [-7.65, 4.9, 25.3], [-5.8, 6.92, 25.08], [-0.37, 0.78, 40.9], [-3.2, 2.83, 40.92], [-8.01, 2.83, 40.44], [-5.98, 4.89, 40.49], [-7.92, 2.83, 37.68], [-1.2, 4.89, 37.61], [-5.88, 4.89, 37.6], [-3.91, 2.83, 37.4], [-5.95, 0.77, 34.69], [-8.7, 2.84, 34.49], [-3.95, 2.84, 34.48], [-1.94, 4.9, 34.28], [-3.99, 2.83, 31.58], [-6.74, 4.9, 31.37], [-1.99, 4.89, 31.37], [-9.48, 2.85, 31.17], [-2.05, 0.79, 28.46], [-4.74, 2.84, 28.37], [-0.06, 2.82, 28.34], [-7.55, 4.86, 28.09], [-0.1, 2.82, 25.35], [-2.68, 0.71, 24.89], [-7.57, 0.83, 24.96], [-5.49, 2.83, 25.27]], "relaxed_positions_A": [[-4.75, 2.74, 7.08], [-3.95, 1.27, 7.27], [-3.87, 4.17, 7.27], [-1.68, 2.78, 7.27], [-2.37, 1.37, 8.15], [-7.12, 4.11, 8.42], [-3.11, 0.09, 9.42], [-0.9, 1.37, 9.42], [-3.11, 2.65, 9.42], [-4.75, 2.74, 10.29], [-2.37, 1.37, 10.75], [-4.02, 4.0, 11.6], [-6.2, 2.74, 11.6], [-4.02, 1.48, 11.6], [-2.37, 4.11, 12.43], [-4.75, 2.74, 12.92], [-3.1, 2.85, 13.75], [-5.67, 4.11, 13.75], [-0.73, 1.26, 13.75], [-2.37, 1.37, 14.59], [-4.75, 0.0, 15.08], [-1.65, 2.63, 15.91], [-3.83, 1.37, 15.91], [-1.65, 0.11, 15.91], [-4.75, 2.74, 16.75], [-2.37, 1.37, 17.23], [-5.48, 1.48, 18.07], [-3.29, 2.74, 18.07], [-5.48, 4.0, 18.07], [-2.39, 4.09, 18.92], [-4.77, 2.74, 19.4], [-4.02, 1.28, 20.23], [-3.84, 4.1, 20.21], [-1.66, 2.84, 20.26], [-2.41, 1.4, 21.29], [-4.76, 0.04, 21.5], [-3.18, 0.07, 22.34], [-0.88, 1.33, 22.4], [-3.16, 2.7, 22.47], [-4.84, 2.76, 22.96], [-7.12, 6.86, 7.08], [-6.32, 5.38, 7.27], [-6.25, 0.06, 7.27], [-4.05, 6.89, 7.27], [-4.75, 5.48, 8.15], [-9.5, 8.23, 8.42], [-5.49, 4.2, 9.42], [-3.27, 5.48, 9.42], [-5.49, 6.76, 9.42], [-7.12, 6.85, 10.29], [-4.75, 5.48, 10.75], [-6.4, 8.11, 11.6], [-8.58, 6.85, 11.6], [-6.4, 5.6, 11.6], [-4.75, 8.23, 12.43], [-7.12, 6.85, 12.92], [-5.48, 6.97, 13.75], [-8.04, 8.23, 13.75], [-3.1, 5.37, 13.75], [-4.75, 5.48, 14.59], [-7.12, 4.11, 15.08], [-4.02, 6.74, 15.91], [-6.2, 5.48, 15.91], [-4.02, 4.22, 15.91], [-7.12, 6.85, 16.75], [-4.75, 5.48, 17.23], [-7.85, 5.6, 18.07], [-5.67, 6.85, 18.07], [-7.85, 8.11, 18.07], [-4.76, 0.02, 18.91], [-7.11, 6.85, 19.41], [-6.41, 5.35, 20.22], [-6.22, 0.03, 20.21], [-3.91, 6.93, 20.25], [-4.77, 5.43, 21.21], [-7.14, 4.08, 21.53], [-5.56, 4.19, 22.34], [-3.26, 5.44, 22.34], [-5.47, 6.8, 22.15], [-6.99, 6.81, 22.87], [-9.5, 2.74, 7.08], [-8.69, 1.27, 7.27], [-8.62, 4.17, 7.27], [-6.43, 2.78, 7.27], [-7.12, 1.37, 8.15], [-2.37, 4.11, 8.42], [-7.86, 0.09, 9.42], [-5.65, 1.37, 9.42], [-7.86, 2.65, 9.42], [-9.5, 2.74, 10.29], [-7.12, 1.37, 10.75], [-8.77, 4.0, 11.6], [-1.45, 2.74, 11.6], [-8.77, 1.48, 11.6], [-7.12, 4.11, 12.43], [-9.5, 2.74, 12.92], [-7.85, 2.85, 13.75], [-0.92, 4.11, 13.75], [-5.48, 1.26, 13.75], [-7.12, 1.37, 14.59], [-9.5, 0.0, 15.08], [-6.4, 2.63, 15.91], [-8.58, 1.37, 15.91], [-6.4, 0.11, 15.91], [0.0, 2.74, 16.75], [-7.12, 1.37, 17.23], [-0.73, 1.48, 18.07], [-8.04, 2.74, 18.07], [-0.73, 4.0, 18.07], [-7.12, 4.12, 18.92], [-0.0, 2.75, 19.42], [-8.76, 1.25, 20.29], [-8.61, 4.13, 20.3], [-6.43, 2.82, 20.24], [-7.11, 1.38, 21.24], [-9.46, 8.22, 21.61], [-7.9, 0.07, 22.6], [-5.65, 1.31, 22.4], [-7.87, 2.66, 22.46], [-0.06, 2.77, 22.91], [-2.37, 6.86, 7.08], [-1.57, 5.38, 7.27], [-1.5, 0.06, 7.27], [-8.8, 6.89, 7.27], [-9.5, 5.48, 8.15], [-4.75, 8.23, 8.42], [-0.74, 4.2, 9.42], [-8.02, 5.48, 9.42], [-0.74, 6.76, 9.42], [-2.37, 6.85, 10.29], [-0.0, 5.48, 10.75], [-1.65, 8.11, 11.6], [-3.83, 6.85, 11.6], [-1.65, 5.6, 11.6], [0.0, 8.23, 12.43], [-2.37, 6.85, 12.92], [-0.73, 6.97, 13.75], [-3.29, 8.23, 13.75], [-7.85, 5.37, 13.75], [0.0, 5.48, 14.59], [-2.37, 4.11, 15.08], [-8.77, 6.74, 15.91], [-1.45, 5.48, 15.91], [-8.77, 4.22, 15.91], [-2.37, 6.85, 16.75], [-9.5, 5.48, 17.23], [-3.1, 5.6, 18.07], [-0.92, 6.85, 18.07], [-3.1, 8.11, 18.07], [-9.47, -0.0, 18.95], [-2.36, 6.86, 19.26], [-1.66, 5.47, 20.3], [-1.52, 8.18, 20.3], [-8.72, 6.95, 20.31], [-9.48, 5.48, 21.34], [-2.42, 4.07, 21.54], [-0.84, 4.2, 22.39], [-7.95, 5.38, 22.59], [-0.74, 6.81, 22.36], [-2.39, 6.84, 21.81], [-0.37, 4.9, 40.92], [-3.2, 6.95, 40.93], [-8.02, 6.96, 40.45], [-5.99, 0.79, 40.5], [-7.93, 6.95, 37.69], [-1.21, 0.79, 37.63], [-5.88, 0.78, 37.61], [-3.92, 6.95, 37.42], [-5.96, 4.9, 34.7], [-8.71, 6.96, 34.5], [-3.95, 6.96, 34.49], [-1.95, 0.8, 34.29], [-4.0, 6.95, 31.59], [-6.75, 0.79, 31.39], [-1.99, 0.79, 31.38], [-9.49, 6.97, 31.18], [-2.02, 4.91, 28.47], [-4.78, 6.98, 28.24], [-0.0, 7.0, 28.27], [-7.53, 0.85, 28.0], [0.02, 6.99, 25.45], [-2.67, 5.0, 24.94], [-7.64, 4.9, 25.29], [-5.79, 6.93, 25.07], [-0.37, 0.79, 40.92], [-3.2, 2.84, 40.93], [-8.02, 2.84, 40.45], [-5.99, 4.9, 40.5], [-7.93, 2.84, 37.69], [-1.21, 4.9, 37.63], [-5.88, 4.9, 37.61], [-3.92, 2.84, 37.42], [-5.96, 0.78, 34.7], [-8.71, 2.85, 34.5], [-3.95, 2.84, 34.49], [-1.95, 4.91, 34.29], [-4.0, 2.84, 31.59], [-6.75, 4.91, 31.39], [-1.99, 4.9, 31.38], [-9.49, 2.86, 31.18], [-2.04, 0.79, 28.47], [-4.74, 2.84, 28.39], [-0.05, 2.82, 28.36], [-7.54, 4.87, 28.1], [-0.1, 2.82, 25.35], [-2.66, 0.7, 24.9], [-7.53, 0.87, 24.9], [-5.46, 2.85, 25.28]], "largest_force_eV_per_A": 0.035}, "notes_on_the_results": {"warnings": ["The joined cell has rearranged, moving an atom of Al in Al₂O₃ by 1.4 Å, and another search could end elsewhere."]}, "run_times": ["structure search with the learned potential PET-MAD and D3 (208 atoms): 450 s on 16 vCPUs (Intel Xeon).", "r²SCAN+rVV10 potentials and edges of a bulk crystal in our DFT code, 2 runs (4 to 10 atoms): 6 to 8 s each on 16 vCPUs (AMD EPYC).", "HSE06 band edges of a bulk crystal in our DFT code (10 atoms): 20 s on 16 vCPUs (Intel Xeon).", "HSE06 band edges of a bulk crystal in our DFT code (4 atoms): 34 s on 16 vCPUs (AMD EPYC).", "r²SCAN+rVV10 relaxation of a slab in our DFT code, 3 runs (48 to 208 atoms): 75 to 183 s each on 16 vCPUs (AMD EPYC).", "r²SCAN+rVV10 single point of a slab in our DFT code, 3 runs (48 to 208 atoms): 54 to 153 s each on 16 vCPUs (AMD EPYC, Intel Xeon)."]}